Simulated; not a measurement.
{"formula": "LaRuAl", "space_group": "Pnma", "property": "Bader charges", "method": {"name": "r²SCAN, with Bader's analysis of the density", "program": "our DFT code", "known_error": "In our tests on over 100 crystals, our DFT code's and VASP's mean charges of an element differed by 0.01 e in the median, and by about 0.3 e at most, in perchlorates, where our DFT code's match a calculation with all the electrons."}, "notes": ["Sites are numbered by element in the order of the structure's list, and are given only where an element's atoms differ by 0.05 e or more.", "A Bader charge is not an oxidation state: in a salt it's usually smaller, and in an alloy it also counts how the atoms share the space.", "Our own script averages the atoms' charges, and gives any maximum of the density on a bond between two like atoms of a non-metal or metalloid to those atoms.", "Electrons between the atoms, as in an electride, count as an atom's unless the density has a maximum there."], "values": {"mean_charges_e": {"La": 1.23, "Ru": -2.26, "Al": 1.03}, "charges_of_unlike_sites_e": {"Ru1": -2.72, "Ru2": -1.8, "Al1": 1.22, "Al2": 0.83}, "mean_basin_volumes_Å3": {"La": 21.3, "Ru": 28.4, "Al": 12.0}}, "structure": {"cell": {"a": 7.262, "b": 4.173, "c": 16.303}, "sites": [["La", "4c", 0.0274, 0.25, 0.22], ["La", "4c", 0.1641, 0.25, 0.437], ["Ru", "4c", 0.2201, 0.25, 0.0677], ["Ru", "4c", 0.2683, 0.25, 0.8157], ["Al", "4c", 0.0002, 0.25, 0.9376], ["Al", "4c", 0.1505, 0.25, 0.6483]], "relaxed_in": "r²SCAN", "starting_structure": "a guess, made by putting other elements into another crystal's structure, and relaxing or resizing it with learned potentials"}, "ground_state": {"method": "r²SCAN", "program": "our DFT code", "energy_above_hull_meV_per_atom": 66, "magnetic_order": "none"}, "run_times": {"this_property": ["Our DFT code, r²SCAN single point with Bader charges (24 atoms, 180 k-points): 36 s on 16 vCPUs (Intel Xeon)."]}}